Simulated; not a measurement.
{"series": "Single impacts of Cl on bare Cu(111), along the normal, aimed at a point 0.1 Å from the highest Cu atom", "what_changes": "the impact's energy", "about": "These values are gathered from the members' own records, and the series may have further members that aren't given here. A pair of members is compared in the methods that have both. The methods disagree on it if two put it in opposite orders, each by more than any stated margin, and it's otherwise too close to tell if one is within that margin. Signs are counted likewise. A percentage is null where the mean size is within the margin. Agreement between methods doesn't show that they're right.", "quantities": [{"quantity": "the share of its energy that the projectile takes away, in %", "methods_and_checks": ["Each value is from one trajectory of a neutral atom into a slab at rest, by Born–Oppenheimer dynamics in VASP in the functional that is named. It hasn't been checked against measurements. The periodic cells are small, which can change what leaves and the damage. Such cells were tested against much larger ones with Ar, on a learned potential. Where either cell lost an atom off its top, both lost as many in about 70%. The counts of broken bonds differed by 28% of their mean. Bonds are judged by distance."], "members": [{"member": "5 eV", "note": "In r²SCAN: The Cl stays, and once relaxed lies 1.9 Å above the host's top, bonded to 3 Cu (2.39 Å). Nothing leaves within 319 fs. Once relaxed, the slab's remaining atoms are within 0.2 Å of their places, and no bond between them is broken or new. Its own record lists a doubt.", "r²SCAN": 0.0}, {"member": "25 eV", "note": "In r²SCAN: The Cl is reflected, but lacks 0.55 eV along the normal to get away, and so would fall back and probably bond, which wasn't followed. Nothing else leaves within 529 fs. No bond is left broken or new. Its own record lists a doubt.", "r²SCAN": 0.0}]}, {"quantity": "the projectile's greatest depth beneath the host's highest atom, in Å", "methods_and_checks": ["Each value is from one trajectory of a neutral atom into a slab at rest, by Born–Oppenheimer dynamics in VASP in the functional that is named. It hasn't been checked against measurements."], "members": [{"member": "5 eV", "note": "Its own record lists a doubt.", "r²SCAN": -1.49}, {"member": "25 eV", "note": "Its own record lists a doubt.", "r²SCAN": -1.19}]}, {"quantity": "the greatest kinetic energy of any of the slab's atoms, in eV", "methods_and_checks": ["Each value is from one trajectory of a neutral atom into a slab at rest, by Born–Oppenheimer dynamics in VASP in the functional that is named. It hasn't been checked against measurements."], "members": [{"member": "5 eV", "note": "Its own record lists a doubt.", "r²SCAN": 5.92}, {"member": "25 eV", "note": "Its own record lists a doubt.", "r²SCAN": 22.48}]}, {"quantity": "the potential energy at the step with the greatest force on the projectile, in eV", "methods_and_checks": ["Single points in VASP on structures from one r²SCAN trajectory for each member, counted from the slab at rest and the projectile far away. All the methods share those structures, and what an impact leaves is partly chance, so their agreement doesn't make a jump between members a trend. No such energy has been checked against a measurement."], "members": [{"member": "5 eV", "note": "Its own record lists a doubt.", "r²SCAN": 2.65, "r²SCAN+rVV10": 2.46, "PBEsol": 2.25, "RPBE": 3.48}, {"member": "25 eV", "note": "Its own record lists a doubt.", "r²SCAN": 15.81, "r²SCAN+rVV10": 15.61, "PBEsol": 15.18, "RPBE": 16.79}], "agreement": {"margin": 0.2, "all methods": {"on_each_member's_sign": {"agree": 2, "disagree": 0}, "on_each_pair's_order": {"agree": 1, "disagree": 0}}, "r²SCAN+rVV10 against r²SCAN": {"on_each_member's_sign": {"agree": 2, "disagree": 0}, "on_each_pair's_order": {"agree": 1, "disagree": 0}, "mean_difference": -0.195, "mean_absolute_difference_as_percent_of_the_mean_size": 2.1, "mean_absolute_difference_in_changes_between_members_as_percent_of_their_mean_size": 0.1}, "PBEsol against r²SCAN": {"on_each_member's_sign": {"agree": 2, "disagree": 0}, "on_each_pair's_order": {"agree": 1, "disagree": 0}, "mean_difference": -0.515, "mean_absolute_difference_as_percent_of_the_mean_size": 5.6, "mean_absolute_difference_in_changes_between_members_as_percent_of_their_mean_size": 1.7}, "RPBE against r²SCAN": {"on_each_member's_sign": {"agree": 2, "disagree": 0}, "on_each_pair's_order": {"agree": 1, "disagree": 0}, "mean_difference": 0.905, "mean_absolute_difference_as_percent_of_the_mean_size": 9.8, "mean_absolute_difference_in_changes_between_members_as_percent_of_their_mean_size": 1.1}}}]}